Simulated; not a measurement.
{"formula": "GeSbSe", "space_group": "Pnna", "property": "orbital make-up of the electronic states", "method": {"name": "r²SCAN+rVV10, with Löwdin's projections of the states", "program": "our DFT code", "known_error": "In our tests on 61 crystals, our DFT code and VASP agreed within 0.05 eV on a centre and 1 point on a share nine times in ten, but another choice of orbitals often changes a share by 10 to 60% of itself, and typically moves a centre by 0.1 eV, or by 0.3 for an early metal's d and 0.7 for a metal's p."}, "notes": ["Our DFT code projects the states on free atoms' orbitals, made orthogonal by Löwdin's method, and our own script averages over energy, so counts and shares are approximate.", "A shell's centre is the mean energy of the middle 80% of its filled states, over all its element's atoms, and its marks are the means around their 10% and 90% points. Its count includes its share of the bonds, so a formally empty shell has one too.", "Energies are from the valence-band top, and states are counted down to −17 eV. A shell may have gaps between its marks, so its centre is a mean and needn't be a level. Weight in a distant band can pull a mark far out, and the centre too.", "The shares of the highest filled and the lowest empty state are means over any states that are degenerate with them. Those within 0.3 eV can differ, since a flatter band nearby can outweigh that state.", "The rest of the states lies in shells that aren't named, such as most elements' outer s, or in no orbital, as between the atoms.", "These states are calculated without spin–orbit coupling, which would split Sb 5p and Se 4p.", "The remaining notes are on the crystal's structure and ground state.", "The gap in r²SCAN+rVV10 is typically 20 to 30% too narrow, by our tests."], "structure": {"cell": {"a": 5.364, "b": 10.746, "c": 12.353}, "sites": [["Ge", "4c", 0.25, 0, 0.2419], ["Ge", "4d", 0.68, 0.25, 0.25], ["Sb", "8e", 0.0741, 0.5995, 0.8819], ["Se", "8e", 0.075, 0.6464, 0.3803]], "relaxed_in": "r²SCAN+rVV10", "starting_structure": "a guess, made by putting other elements into another crystal's structure, and relaxing or resizing it with learned potentials"}, "values": {"filled_shells": {"Ge 4s": {"electrons_per_atom": 1.4, "centre_eV": -8.79, "lower_mark_eV": -13.7, "upper_mark_eV": -4.9}, "Ge 4p": {"electrons_per_atom": 2.4, "centre_eV": null, "lower_mark_eV": null, "upper_mark_eV": -1.2}, "Sb 5s": {"electrons_per_atom": 1.7, "centre_eV": -8.43, "lower_mark_eV": -10.7, "upper_mark_eV": -2.9}, "Sb 5p": {"electrons_per_atom": 3.1, "centre_eV": -2.29, "lower_mark_eV": -6.8, "upper_mark_eV": -0.4}, "Se 4p": {"electrons_per_atom": 4.4, "centre_eV": -2.39, "lower_mark_eV": -5.8, "upper_mark_eV": -0.5}}, "shares_within_0.3_eV_of_the_valence_band_top_percent": {"Se 4p": 45, "Sb 5p": 41, "Ge 4p": 7, "Sb 5s": 5, "Ge 4s": 1, "the rest": 2}, "shares_within_0.3_eV_of_the_conduction_band_bottom_percent": {"Sb 5p": 32, "Ge 4s": 26, "Se 4p": 21, "Ge 4p": 10, "Sb 5s": 4, "the rest": 7}, "shares_of_the_highest_filled_state_percent": {"Se 4p": 46, "Sb 5p": 44, "Sb 5s": 4, "Ge 4p": 4, "the rest": 2}, "shares_of_the_lowest_empty_state_percent": {"Sb 5p": 32, "Ge 4s": 29, "Se 4p": 19, "Ge 4p": 7, "Sb 5s": 6, "the rest": 6}}, "ground_state": {"method": "r²SCAN+rVV10", "program": "our DFT code", "energy_above_hull_meV_per_atom": 14, "magnetic_order": "none"}, "notes_on_the_results": {"notes": ["Part of Ge 4p lies far down, among the s bands, which pull its lower mark down to −11.6 eV, and can pull its centre too, which comes out at −4.12 eV, so neither is given as a value."]}, "run_times": {"this_property": ["Our DFT code, r²SCAN+rVV10 single point with density of states (24 atoms, 45 k-points, 330-point k-mesh for the density of states): 92 s on 16 vCPUs (AMD EPYC)."]}}